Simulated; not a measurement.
{"series": "Wet etching of Si(OH)₃–NH₂ by water", "what_changes": "the number of explicit waters", "about": "These values are gathered from the members' own records, and the series may have further members that aren't given here. A pair of members is compared in the methods that have both. The methods disagree on it if two put it in opposite orders, each by more than any stated margin, and it's otherwise too close to tell if one is within that margin. Signs are counted likewise. A percentage is null where the mean size is within the margin. Agreement between methods doesn't show that they're right.", "quantities": [{"quantity": "the free-energy barrier at 25 °C, in kJ/mol, as the largest rise from the separate reactants, their complex or an intermediate", "methods_and_checks": ["Each cluster is a free molecule, whose name gives the bond that breaks after a dash, or as atoms 1 and 2 of its SMILES, and one step's rate isn't a film's etch rate. The functionals' values are def2-TZVPD single points by PySCF 2.15.1, in SMD water unless another continuum is named, on B3LYP-D4's structures, which a learned potential proposed, and with B3LYP-D4's vibrations. Any CCSD(T) is Psi4 1.11's DLPNO, with MP2's correction to the basis limit and ωB97M-V's solvation. The separate reactants are the cluster alone, and the etchant with its waters, each at 1 mol/L but for water, which is pure. Every method's barrier is along the path whose top is the lowest found by ωB97M-V, though it may start from a minimum beside that path, and every method's highest free energy is on that same path, which needn't be the lowest by the other methods. These calculations missed their check against measurements. ωB97M-V's barriers are 13 kJ/mol (17%) off on average for molecules in water, and order 49 of 53 clearly different pairs rightly, but its differences are about as far off as the measured ones are large. Against films' etch rates it's 27 kJ/mol (30%) off for Si, Ge and their compounds, and 44 (54%) too low for metals' oxides. It orders only 24 of 35 clear pairs of films rightly, and wrongly makes nitride faster than silica in dilute HF, and Ge slower than Si in H₂O₂."], "members": [{"member": "no further water molecules", "note": "Associative.", "ωB97M-V": 90.2, "PBE0-D3(BJ)": 84.7, "r²SCAN-D4": 77.0, "LC-ωPBE-D3(BJ)": 89.7, "CCSD(T)": 98.0, "ωB97M-V in C-PCM": 97.6}, {"member": "1 further water molecule", "note": "Associative.", "ωB97M-V": 67.7, "PBE0-D3(BJ)": 59.2, "r²SCAN-D4": 47.7, "LC-ωPBE-D3(BJ)": 64.4, "CCSD(T)": 76.0, "ωB97M-V in C-PCM": 72.3}, {"member": "2 further water molecules", "note": "Associative.", "ωB97M-V": 60.3, "PBE0-D3(BJ)": 50.0, "r²SCAN-D4": 38.3, "LC-ωPBE-D3(BJ)": 54.8, "CCSD(T)": 68.1, "ωB97M-V in C-PCM": 63.8}, {"member": "3 further water molecules", "note": "Associative.", "ωB97M-V": 53.9, "PBE0-D3(BJ)": 47.2, "r²SCAN-D4": 35.9, "LC-ωPBE-D3(BJ)": 52.7, "CCSD(T)": 62.3, "ωB97M-V in C-PCM": 53.3}, {"member": "4 further water molecules", "note": "Associative.", "ωB97M-V": 55.7, "PBE0-D3(BJ)": 47.7, "r²SCAN-D4": 34.7, "LC-ωPBE-D3(BJ)": 54.1, "CCSD(T)": 64.7, "ωB97M-V in C-PCM": 57.6}, {"member": "6 further water molecules", "note": "Associative.", "ωB97M-V": 49.6, "PBE0-D3(BJ)": 39.5, "r²SCAN-D4": 32.0, "LC-ωPBE-D3(BJ)": 44.2, "ωB97M-V in C-PCM": 52.2}], "agreement": {"margin": 4.0, "all methods": {"on_each_member's_sign": {"agree": 6, "disagree": 0}, "on_each_pair's_order": {"agree": 10, "disagree": 0, "too_close_to_tell": 5}}, "PBE0-D3(BJ) against ωB97M-V": {"on_each_member's_sign": {"agree": 6, "disagree": 0}, "on_each_pair's_order": {"agree": 12, "disagree": 0, "too_close_to_tell": 3}, "mean_difference": -8.18, "mean_absolute_difference_as_percent_of_the_mean_size": 13.0, "mean_absolute_difference_in_changes_between_members_as_percent_of_their_mean_size": 13.9}, "r²SCAN-D4 against ωB97M-V": {"on_each_member's_sign": {"agree": 6, "disagree": 0}, "on_each_pair's_order": {"agree": 10, "disagree": 0, "too_close_to_tell": 5}, "mean_difference": -18.6, "mean_absolute_difference_as_percent_of_the_mean_size": 29.6, "mean_absolute_difference_in_changes_between_members_as_percent_of_their_mean_size": 22.6}, "LC-ωPBE-D3(BJ) against ωB97M-V": {"on_each_member's_sign": {"agree": 6, "disagree": 0}, "on_each_pair's_order": {"agree": 12, "disagree": 0, "too_close_to_tell": 3}, "mean_difference": -2.92, "mean_absolute_difference_as_percent_of_the_mean_size": 4.6, "mean_absolute_difference_in_changes_between_members_as_percent_of_their_mean_size": 15.8}, "ωB97M-V in C-PCM against ωB97M-V": {"on_each_member's_sign": {"agree": 6, "disagree": 0}, "on_each_pair's_order": {"agree": 13, "disagree": 0, "too_close_to_tell": 2}, "mean_difference": 3.23, "mean_absolute_difference_as_percent_of_the_mean_size": 5.5, "mean_absolute_difference_in_changes_between_members_as_percent_of_their_mean_size": 19.7}, "CCSD(T) against ωB97M-V": {"on_each_member's_sign": {"agree": 5, "disagree": 0}, "on_each_pair's_order": {"agree": 8, "disagree": 0, "too_close_to_tell": 2}, "mean_difference": 8.26, "mean_absolute_difference_as_percent_of_the_mean_size": 12.6, "mean_absolute_difference_in_changes_between_members_as_percent_of_their_mean_size": 3.5}}}, {"quantity": "the path's highest free energy above the separate reactants at 25 °C, in kJ/mol", "methods_and_checks": ["Each cluster is a free molecule, whose name gives the bond that breaks after a dash, or as atoms 1 and 2 of its SMILES, and one step's rate isn't a film's etch rate. The functionals' values are def2-TZVPD single points by PySCF 2.15.1, in SMD water unless another continuum is named, on B3LYP-D4's structures, which a learned potential proposed, and with B3LYP-D4's vibrations. Any CCSD(T) is Psi4 1.11's DLPNO, with MP2's correction to the basis limit and ωB97M-V's solvation. The separate reactants are the cluster alone, and the etchant with its waters, each at 1 mol/L but for water, which is pure. Every method's barrier is along the path whose top is the lowest found by ωB97M-V, though it may start from a minimum beside that path, and every method's highest free energy is on that same path, which needn't be the lowest by the other methods. These calculations missed their check against measurements. ωB97M-V's barriers are 13 kJ/mol (17%) off on average for molecules in water, and order 49 of 53 clearly different pairs rightly, but its differences are about as far off as the measured ones are large. Against films' etch rates it's 27 kJ/mol (30%) off for Si, Ge and their compounds, and 44 (54%) too low for metals' oxides. It orders only 24 of 35 clear pairs of films rightly, and wrongly makes nitride faster than silica in dilute HF, and Ge slower than Si in H₂O₂."], "members": [{"member": "no further water molecules", "ωB97M-V": 90.2, "PBE0-D3(BJ)": 84.7, "r²SCAN-D4": 77.0, "LC-ωPBE-D3(BJ)": 89.7, "CCSD(T)": 98.0, "ωB97M-V in C-PCM": 97.6}, {"member": "1 further water molecule", "ωB97M-V": 67.7, "PBE0-D3(BJ)": 59.2, "r²SCAN-D4": 47.7, "LC-ωPBE-D3(BJ)": 64.4, "CCSD(T)": 76.0, "ωB97M-V in C-PCM": 72.3}, {"member": "2 further water molecules", "ωB97M-V": 60.3, "PBE0-D3(BJ)": 50.0, "r²SCAN-D4": 38.0, "LC-ωPBE-D3(BJ)": 54.8, "CCSD(T)": 68.1, "ωB97M-V in C-PCM": 63.8}, {"member": "3 further water molecules", "ωB97M-V": 53.9, "PBE0-D3(BJ)": 47.2, "r²SCAN-D4": 35.9, "LC-ωPBE-D3(BJ)": 52.7, "CCSD(T)": 62.3, "ωB97M-V in C-PCM": 53.3}, {"member": "4 further water molecules", "ωB97M-V": 55.7, "PBE0-D3(BJ)": 47.7, "r²SCAN-D4": 34.7, "LC-ωPBE-D3(BJ)": 54.1, "CCSD(T)": 64.7, "ωB97M-V in C-PCM": 57.6}, {"member": "6 further water molecules", "ωB97M-V": 49.6, "PBE0-D3(BJ)": 39.4, "r²SCAN-D4": 26.9, "LC-ωPBE-D3(BJ)": 44.2, "ωB97M-V in C-PCM": 52.2}], "agreement": {"margin": 4.0, "all methods": {"on_each_member's_sign": {"agree": 6, "disagree": 0}, "on_each_pair's_order": {"agree": 11, "disagree": 0, "too_close_to_tell": 4}}, "PBE0-D3(BJ) against ωB97M-V": {"on_each_member's_sign": {"agree": 6, "disagree": 0}, "on_each_pair's_order": {"agree": 12, "disagree": 0, "too_close_to_tell": 3}, "mean_difference": -8.2, "mean_absolute_difference_as_percent_of_the_mean_size": 13.0, "mean_absolute_difference_in_changes_between_members_as_percent_of_their_mean_size": 14.1}, "r²SCAN-D4 against ωB97M-V": {"on_each_member's_sign": {"agree": 6, "disagree": 0}, "on_each_pair's_order": {"agree": 12, "disagree": 0, "too_close_to_tell": 3}, "mean_difference": -19.5, "mean_absolute_difference_as_percent_of_the_mean_size": 31.1, "mean_absolute_difference_in_changes_between_members_as_percent_of_their_mean_size": 24.7}, "LC-ωPBE-D3(BJ) against ωB97M-V": {"on_each_member's_sign": {"agree": 6, "disagree": 0}, "on_each_pair's_order": {"agree": 12, "disagree": 0, "too_close_to_tell": 3}, "mean_difference": -2.92, "mean_absolute_difference_as_percent_of_the_mean_size": 4.6, "mean_absolute_difference_in_changes_between_members_as_percent_of_their_mean_size": 15.8}, "ωB97M-V in C-PCM against ωB97M-V": {"on_each_member's_sign": {"agree": 6, "disagree": 0}, "on_each_pair's_order": {"agree": 13, "disagree": 0, "too_close_to_tell": 2}, "mean_difference": 3.23, "mean_absolute_difference_as_percent_of_the_mean_size": 5.5, "mean_absolute_difference_in_changes_between_members_as_percent_of_their_mean_size": 19.7}, "CCSD(T) against ωB97M-V": {"on_each_member's_sign": {"agree": 5, "disagree": 0}, "on_each_pair's_order": {"agree": 8, "disagree": 0, "too_close_to_tell": 2}, "mean_difference": 8.26, "mean_absolute_difference_as_percent_of_the_mean_size": 12.6, "mean_absolute_difference_in_changes_between_members_as_percent_of_their_mean_size": 3.5}}}]}